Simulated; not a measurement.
{"property": "ideal biaxial strength", "host": "NbAl3", "host_structure": "D0₂₂", "load": "biaxial tension in (1 0 0)", "series": ["Ideal strengths of D0₂₂ NbAl3", "The ideal strength of D0₂₂ crystals in biaxial tension in (1 0 0)"], "definition": "The crystal is stretched equally along x and y, in (1 0 0), as in a strained film. It is free along the normal, and its atoms relax. The stress is the mean of xx and yy. The x axis is along [0 1 0]. The ideal strength is the first peak of the true stress against the engineering strain, along a path that keeps the cell's periodicity and the symmetry that the load leaves. It is an upper bound for a crystal with no defects, and real ones usually fail far below it.", "method": "r²SCAN, PBEsol and RPBE each relaxed the crystal and followed its own path, in VASP 6.6.1 (a patched build), in a cell of 4 atoms with 3,087 k-points and Methfessel–Paxton smearing of 0.2 eV. All values are from plane waves to 600 eV and the PAW datasets Nb_sv_GW and Al. Stresses were corrected for the basis's Pulay stress. An optimiser of ours relaxed whatever the load's symmetry leaves free, until what was left should change the stress by about 1% or 0.02 GPa, though a point, even the peak, can be some 6% high where the crystal is about to give way. The highest point was then nudged, within that symmetry, and relaxed again more tightly. A fall of under 2% or 0.12 GPa isn't counted as a peak. The peak is the highest calculated point, so its strain can be off by half a step, and its stress can be about 2% low. The runs had no spin, and at the highest stress a start from parallel moments found no lower state. r²SCAN's path was tested near its highest stress, and further back if it was unstable there. The test took the phonons by finite displacements (Phonopy), at the 8 wavevectors of a supercell of 32 atoms with 128 k-points, and long waves in every direction from the elastic constants under that stress. It misses instabilities at other wavevectors, and any that has healed by that strain. Wavevectors are in the conventional cell's reciprocal vectors. There is no spin–orbit coupling, zero-point motion or temperature.", "known_errors": "Values of this sort haven't been checked against measurements. In a sample of cases, a finer k-mesh with less smearing moved most peaks by under 1%, but several metals' by up to 7%. Where a curve pauses, the mesh can also decide whether that pause counts as the first peak, and so change the value severalfold. Single points in a second code, our DFT code, on the same structures gave most peak stresses within 2%, and all over 1 GPa within 6%. A metal's first slope is less certain than its peak. ", "peak_stress_GPa": {"r2SCAN": 17.8, "PBEsol": 16.3, "RPBE": 15.1}, "agreement": "The methods span 2.7 GPa, or 16% of their mean size.", "strain_at_the_peak_percent": {"r2SCAN": 11.0, "PBEsol": 11.0, "RPBE": 11.0}, "how_the_path_ends": {"r2SCAN, PBEsol and RPBE": "The stress passes through a smooth peak."}, "earlier_instability": "In r²SCAN the path becomes unstable at about 9.6% strain and 17.0 GPa, which is 96% of its highest stress, by a soft phonon at q = (0.5, 0.5, 0). Beyond that the crystal would leave this path. It may fail there, or turn into a less symmetric form that carries more, which wasn't followed.", "peak_stress_over_modulus_under_this_load_r2SCAN": 0.062, "unstrained_crystal": {"space_group": "I4/mmm (139)", "conventional_cell_to_which_the_indices_refer": {"r2SCAN": {"a_ang": 3.832, "c_ang": 8.572}, "PBEsol": {"a_ang": 3.825, "c_ang": 8.571}, "RPBE": {"a_ang": 3.874, "c_ang": 8.68}}, "modulus_under_this_load_from_the_elastic_constants_r2SCAN_GPa": 288, "the_same_from_a_parabola_through_the_path's_first_three_points_r2SCAN_GPa": 287, "structure_r2SCAN": {"cell_ang": [[1.916, 4.286, -1.916], [-1.916, 4.286, 1.916], [1.916, -4.286, 1.916]], "atoms_ang": ["Nb 0.000 0.000 0.000", "Al 0.000 4.286 0.000", "Al 1.916 2.143 0.000", "Al 0.000 2.143 1.916"]}}, "path_r2SCAN": {"columns": ["strain_percent", "stress_GPa", "energy_meV_per_atom", "volume_change_percent", "strain_along_z_percent", "the_Nb–Al_bond_that_stretches_most_ang"], "rows": ["0.0 | 0.01 | 0.0 | 0.0 | 0.0 | 2.875", "0.8 | 2.23 | 1.8 | 1.1 | -0.5 | 2.899", "2.0 | 5.27 | 10.8 | 2.9 | -1.1 | 2.935", "4.0 | 9.61 | 40.6 | 5.7 | -2.3 | 2.999", "6.0 | 13.1 | 86.3 | 8.4 | -3.5 | 3.065", "8.0 | 15.7 | 144.5 | 11.0 | -4.9 | 3.135", "10.0 | 17.3 | 211.5 | 13.2 | -6.4 | 3.208", "11.0 | 17.8 | 247.1 | 14.1 | -7.4 | 3.245", "12.0 | 17.5 | 282.9 | 14.4 | -8.8 | 3.279", "14.0 | 5.95 | 329.6 | 6.8 | -17.8 | 3.307"]}, "tests_of_stability_r2SCAN": {"columns": ["strain_percent", "lowest_phonon", "stiffness_of_the_softest_long_wave_GPa"], "rows": ["6.0 | 3.27 THz at q = (0, 0, 1) | 56.0", "8.0 | 2.68 THz at q = (0.5, 0.5, 0) | 41.7", "10.0 | 1.30i THz at q = (0.5, 0.5, 0) | 25.0"]}, "path_PBEsol_strain_percent_and_stress_GPa": "0.0 0.0; 0.8 2.13; 2.0 5.05; 4.0 9.19; 6.0 12.4; 8.0 14.8; 10.0 16.2; 11.0 16.3; 11.5 16.0; 12.0 15.3", "path_RPBE_strain_percent_and_stress_GPa": "0.0 0.0; 0.8 1.97; 2.0 4.67; 4.0 8.49; 6.0 11.5; 8.0 13.7; 10.0 15.0; 11.0 15.1; 11.5 14.9; 12.0 14.4", "at_the_highest_stress_r2SCAN": {"space_group": "Immm (71)", "stresses_xx_yy_zz_yz_xz_xy_GPa_tension_positive": [15.8, 19.7, -0.02, 0.0, 0.0, 0.0], "bonds_in_the_cell_with_their_lengths_unstrained_and_here_ang": ["4 Nb–Al: 2.87 to 3.24", "4 Al–Al: 2.87 to 3.14", "4 Al–Al: 2.87 to 3.03", "4 Nb–Al: 2.71 to 2.77", "4 Al–Al: 2.71 to 2.77", "4 Nb–Al: 2.87 to 2.91"], "structure": {"cell_ang": [[2.127, 4.757, -1.774], [-2.127, 4.757, 1.774], [2.127, -4.757, 1.774]], "atoms_ang": ["Nb 0.000 0.000 0.000", "Al 0.000 4.757 0.000", "Al 2.127 2.450 0.000", "Al 0.000 2.307 1.774"]}}, "run_times": ["r²SCAN relaxation of the crystal, in VASP (4 atoms): 722 s on 16 vCPUs (Intel Xeon).", "r²SCAN relaxations along the path, in VASP, 3 runs (4 atoms): 537 to 1,704 s each on 16 vCPUs (AMD EPYC, Intel Xeon).", "r²SCAN single point at the peak, and a trial of moments, in VASP (4 atoms): 629 s on 16 vCPUs (AMD EPYC).", "r²SCAN phonons and stiffness of the unstrained crystal, in VASP (32 atoms): 5,126 s on 32 vCPUs (AMD EPYC).", "r²SCAN phonons and stiffness of the strained crystal, in VASP, 3 runs (32 atoms): 4,499 to 5,391 s each on 32 vCPUs (AMD EPYC).", "PBEsol relaxation of the crystal, in VASP (4 atoms): 96 s on 16 vCPUs (AMD EPYC).", "PBEsol relaxations along the path, in VASP (4 atoms): 1,208 s on 16 vCPUs (AMD EPYC).", "RPBE relaxation of the crystal, in VASP (4 atoms): 73 s on 16 vCPUs (AMD EPYC).", "RPBE relaxations along the path, in VASP (4 atoms): 715 s on 16 vCPUs (Intel Xeon)."]}